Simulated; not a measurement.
{"formula": "BaPt2S4", "space_group": "P2_1/m", "property": "elastic stiffness", "method": {"name": "r²SCAN, from the stresses under strains of about 1% with the atoms relaxed, at 0 K", "program": "dft", "known_error": "In our tests of r²SCAN on semiconductors and insulators without moments, the bulk modulus was typically 6% from the measured one (167 crystals), and the shear modulus 4%, mostly too high (57)."}, "notes": ["The constants are the independent ones, in Voigt's notation, with x along a and y in the plane of a and b.", "The first three moduli are a polycrystal's, as Hill's means of Reuss's and Voigt's bounds, and they give the sound speeds and the Debye temperature. The hydrostatic bulk modulus is a single crystal's, in the limit of zero pressure. The minimum conductivity is Cahill's estimate of what vibrations alone would carry in the same solid fully disordered, at high temperature, and isn't the crystal's.", "An elastically stable crystal can still have unstable vibrations.", "The values leave out spin–orbit coupling.", "The remaining notes are on the crystal's structure and ground state.", "The gap in r²SCAN is typically 20 to 30% too narrow, by our tests."], "values": {"bulk_modulus_GPa": 55.7, "shear_modulus_GPa": 23.3, "young_modulus_GPa": 61.3, "poisson_ratio": 0.32, "elastically_stable": true, "elastic_constants_GPa": {"C11": 97.7, "C12": 45.1, "C13": 42.4, "C22": 117, "C23": 33.7, "C33": 66.1, "C44": 16.2, "C55": 23.5, "C66": 32.1, "C15": -10.1, "C25": -13.0, "C35": 0.7, "C46": -3.3}, "density_g_per_cm3": 6.87, "hydrostatic_bulk_modulus_GPa": 53.2, "bulk_modulus_bounds_GPa": [53.2, 58.1], "shear_modulus_bounds_GPa": [21.6, 25.0], "universal_anisotropy_index": 0.86, "bulk_over_shear_modulus": 2.39, "young_moduli_along_x_y_z_GPa": [62.4, 87.1, 43.8], "linear_compressibilities_along_x_y_z_per_TPa": [4.19, 4.48, 10.1], "longitudinal_sound_speed_km_per_s": 3.55, "transverse_sound_speed_km_per_s": 1.84, "mean_sound_speed_km_per_s": 2.06, "debye_temperature_K": 217, "minimum_lattice_thermal_conductivity_W_per_m_K": 0.5}, "structure": {"cell": {"a": 6.868, "b": 6.919, "c": 7.087, "beta": 109.72}, "sites": [["Ba", "2e", 0.2799, 0.25, 0.4939], ["Pt", "2a", 0, 0, 0], ["Pt", "2e", 0.5094, 0.25, 0.005], ["S", "2e", 0.0162, 0.25, 0.7861], ["S", "2e", 0.7877, 0.25, 0.5028], ["S", "4f", 0.3605, 0.0037, 0.1334]], "relaxed_in": "r²SCAN", "starting_structure": "a guess, made by putting other elements into another crystal's structure, and relaxing or resizing it with learned potentials"}, "ground_state": {"method": "r²SCAN", "program": "dft", "energy_above_hull_meV_per_atom": 0, "magnetic_order": "none"}, "run_times": {"this_property": ["r²SCAN relaxation in a fixed cell for the elastic constants, 9 runs (14 atoms, 72 k-points): from 10 s (2 steps) to 22 s (5 steps) on 16 vCPUs (AMD EPYC), summing to 2.8 min."]}}